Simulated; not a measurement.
{"reaction": "Sn(NH2)3Cl + NH3 → Sn(NH2)4 + HCl", "what": "Protolysis in the gas: the NH2 of NH3 takes the place of Cl on Sn, and that leaves with its H.", "about": "One reaction of two uncharged molecules in the gas. The first is a precursor for atomic layer or chemical vapour deposition, a fragment of one or the product of its earlier exchanges, and the other a co-reactant, etchant, by-product or radical that it may meet. Such reactions run where doses overlap, and are only analogues of those on a surface. The reaction was listed by rule, so the same pair may react faster in another way, and its molecules may never have been made. Each is taken as a monomer, though some, such as BH3 and many of Al's, dimerise. Formulas show which atoms are joined, and no multiple bonds.", "method": {"program": "PySCF 2.15.1, in Gaussian basis sets with density fitting. Elements beyond Kr have scalar-relativistic core potentials, and lighter ones no relativity.", "search": "The learned potential OrbMol-v2 searched each molecule's shapes, conformers and spins. It sought the path from random guesses with the bonds half made, and by drawing the free molecules together, and followed each saddle down on both sides. Isomers of one complex are taken to interconvert freely.", "structures": "The lowest few forms of each molecule and the lowest path's saddles were relaxed in ωB97X-D3(BJ), in def2-TZVP with def2-SVP on C and H. So were that path's intermediates, and the reactants' complex and the deepest one where the potential binds them by over 34 kJ/mol, in one whole spin. That functional also gave the harmonic vibrations (by finite differences), the dipoles, the Mayer bond orders and the Hirshfeld charges, whose free atoms are spherical, spin-restricted Hartree–Fock ones.", "energies": "Single points on those structures in def2-TZVPD, with no counterpoise correction. ωB97M-V is the main method, and each molecule has the spin that is lowest in it. Open shells are unrestricted, and so is a singlet saddle, pair's complex or molecule with a partly filled d shell, where ωB97X-D3(BJ) finds that lower. Those states were tested for stability only in that functional, from which the others start. The d⁰ molecules of Cr, Ru and Os were tested too, unless a doubt says otherwise, but are taken as open shells only where all four functionals prefer that by 8 kJ/mol or more, since exact exchange favours it. Other singlet molecules are restricted and untested. r²SCAN has no exact exchange, and usually puts barriers too low. Spin–orbit coupling is left out, but for the levels of free O, OH and halogen atoms, which are from separate first-order PBE0 runs in our DFT code.", "CCSD(T)": "On restricted Hartree–Fock orbitals with a frozen core, in def2-TZVPP, plus MP2's change on going to def2-QZVPP. It isn't extrapolated to a complete basis. Transition metals' outer s and p shells, and the d shells of Ga to Br and In to I, are correlated in these valence bases with no counterpoise correction, which overbinds their saddles and complexes (by up to 26 kJ/mol, or 39%, in a few tests in MP2).", "thermal_terms": "Ideal gases at 1 bar, of rigid rotors with unscaled harmonic vibrations, each in one conformer. The entropy of modes under about 100 cm⁻¹ is damped by Grimme's formula. All the methods share these terms.", "rates": "Transition-state theory from the free reactants over each saddle, with Eckart's tunnelling. That is in series with their meeting, as hard spheres 5 Å across, and with the products' parting, by detailed balance with such a meeting (or for a single product, with its falling apart at kT/h). They're forward rates, in the limit of high pressure, with any complex in a steady state. An error of 10 kJ/mol changes one eightfold at 300 °C. The shared entropies' error can be tenfold too, and isn't in the spread."}, "known_errors": ["Against measurements on small molecules, ωB97M-V missed three of our five marks. Its reaction enthalpies are off by 7 kJ/mol on average (8%) in 27 cases with no transition metal, which passed, and by 20 (24%) in 14 with one, which missed. Its 16 rates of abstraction are off threefold on average, which passed. Its 12 other rates are off twentyfold, and their changes between like cases by 106%, which missed. The worst are its only two of transition metals: Ti(NMe2)4 with NH3 is ten million times too slow, for no known reason, and Fe(CO)4 with H2, which changes spin, 20,000 times too fast. Its 20 activation energies are off by 7 kJ/mol (42%), which missed. In that order CCSD(T), which lacks that Ti case, is off by 6%, 16%, elevenfold, eightfold and 21%. Four more cases have no calculated rate. Nearly all the rates are of silanes and germanes, and none is of Mo, W, Ru, Rh or Ir, nor of an exchange between centres, a silylation, an addition to an oxo or a transfer of O.", "In 47 random cases with a rate, most of them small, a separate search from other random starts gave one over ten times higher in 1 (2%), by 300,000 times, and over ten times lower in 2.", "DFT refines only the potential's lowest saddle for a stage, unless that fails. "], "molecules": {"Sn(NH2)3Cl": {"spin": "singlet", "reacting_bonds": ["Sn–Cl 2.34 Å, order 0.93"], "charges_e": ["Sn +0.67"], "dipole_D": 0.44, "symmetry_number": 3}, "NH3": {"spin": "singlet", "reacting_bonds": ["H–N 1.01 Å, order 1.00"], "dipole_D": 1.7, "symmetry_number": 3}, "Sn(NH2)4": {"spin": "singlet", "reacting_bonds": ["Sn–N 2.01 Å, order 0.99"], "charges_e": ["Sn +0.68"], "dipole_D": 0.04, "symmetry_number": 4}, "HCl": {"spin": "singlet", "reacting_bonds": ["H–Cl 1.28 Å, order 0.99"], "dipole_D": 1.26, "symmetry_number": 1}}, "reaction_enthalpy_at_298_K_kJ_mol": {"ωB97M-V": 92.5, "PW6B95-D3(BJ)": 98.0, "PBE0-D3(BJ)": 97.4, "r²SCAN-D4": 97.3, "CCSD(T)": 87.6, "range": "10.4 kJ/mol, 11% of their mean size", "signs": "agree"}, "of_which_zero_point_kJ_mol": -8.9, "reaction_entropy_at_298_K_J_mol_K": -15.5, "ωB97M-V_reaction_free_energy_at_1_bar_kJ_mol": {"100 °C": 97.9, "200 °C": 98.5, "300 °C": 98.9, "400 °C": 99.1}, "paths": [{"whole_spin": "singlet", "tries": 76, "path": "The lowest found. A lower one may exist.", "stages": [{"no_barrier": "On the potential the free products can fall together into the reactants' complex with no barrier. ωB97X-D3(BJ) single points at 19 places on that approach, from +5 to -141 kJ/mol over those molecules in their lowest spins, show none over 4 kJ/mol, though one between two of them wouldn't show, and that functional and basis tend to bind more than ωB97M-V does."}], "lowest_complexes_found": [{"what": "the reactants' complex", "enthalpy_over_the_free_reactants_at_298_K_kJ_mol": {"ωB97M-V": -29.0, "PW6B95-D3(BJ)": -24.2, "PBE0-D3(BJ)": -27.5, "r²SCAN-D4": -31.6, "range": "7.4 kJ/mol, 26% of their mean size", "signs": "agree"}, "entropy_at_298_K_J_mol_K": -134.7, "parting": ["Sn–Cl 2.37 Å, order 0.86", "H–N 1.01 Å, order 0.98"], "forming": ["Sn–N 2.49 Å, order 0.29", "H–Cl 2.86 Å, order 0.00"], "charge_on_the_first_reactants_atoms_e": -0.21}]}], "rates": {"no_saddle": "The methods enter only by the reaction's free energy, so their agreement says nothing of the rate's error.", "°C": [100, 200, 300, 400], "log10_rate_constant_cm3_per_molecule_and_s": {"ωB97M-V": [-23.1, -20.2, -18.3, -17.0], "PW6B95-D3(BJ)": [-23.9, -20.8, -18.8, -17.4], "PBE0-D3(BJ)": [-23.8, -20.8, -18.8, -17.3], "r²SCAN-D4": [-23.8, -20.8, -18.8, -17.3], "CCSD(T)": [-22.4, -19.7, -17.9, -16.6], "range": [1.5, 1.1, 0.9, 0.8]}, "ωB97M-V_log10_chance_per_collision": [-13.8, -11.0, -9.2, -7.8], "ωB97M-V_limited_at_300_°C_by": "the products' parting, so this is only a ceiling, and the need to line up can make the real rate far lower"}, "run_times": ["search over shapes, conformers and spins, with the learned potential OrbMol-v2, 4 runs (2 to 13 atoms): 10 to 53 s each on 4 vCPUs (AMD EPYC, Intel Xeon).", "ωB97X-D3(BJ) relaxations and vibrations, and single points in four functionals, in PySCF, 2 runs (11 to 13 atoms): 579 to 796 s each on 8 vCPUs (AMD EPYC, Intel Xeon).", "ωB97X-D3(BJ) relaxations and vibrations, and single points in four functionals, in PySCF, 2 runs (2 to 4 atoms): 8 to 16 s each on 4 vCPUs (AMD EPYC).", "search for a reaction's path, with the learned potential OrbMol-v2 (15 atoms): 382 s on 16 vCPUs (AMD EPYC).", "ωB97X-D3(BJ) single points along a path, in PySCF (15 atoms): 345 s on 8 vCPUs (AMD EPYC).", "ωB97X-D3(BJ) relaxation of a complex, its vibrations, and single points in four functionals, in PySCF (15 atoms): 827 s on 8 vCPUs (AMD EPYC).", "CCSD(T) in a triple-zeta basis, and MP2 in that and a quadruple-zeta one, in PySCF, 2 runs (11 to 13 atoms): 570 to 1,440 s each on 16 vCPUs (AMD EPYC).", "CCSD(T) in a triple-zeta basis, and MP2 in that and a quadruple-zeta one, in PySCF, 2 runs (2 to 4 atoms): 4 to 8 s each on 4 vCPUs (AMD EPYC)."]}